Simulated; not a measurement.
{"reaction": "Ru(C6H6) + SiHCl3 → RuH(SiCl3)(C6H6)", "what": "Oxidative addition in the gas: the metal inserts into the Si–H bond of SiHCl3.", "abbreviations": {"C6H6": "benzene, C6H6"}, "about": "One reaction of two uncharged molecules in the gas. The first is a precursor for atomic layer or chemical vapour deposition, a fragment of one or the product of its earlier exchanges, and the other a co-reactant, etchant, by-product or radical that it may meet. Such reactions run where doses overlap, and are only analogues of those on a surface. The reaction was listed by rule, so the same pair may react faster in another way, and its molecules may never have been made. Each is taken as a monomer, though some, such as BH3 and many of Al's, dimerise. Formulas show which atoms are joined, and no multiple bonds.", "method": {"program": "PySCF 2.15.1, in Gaussian basis sets with density fitting. Elements beyond Kr have scalar-relativistic core potentials, and lighter ones no relativity.", "search": "The learned potential OrbMol-v2 searched each molecule's shapes, conformers and spins. It sought the path from random guesses with the bonds half made, and by drawing the free molecules together, and followed each saddle down on both sides. Isomers of one complex are taken to interconvert freely.", "structures": "The lowest few forms of each molecule and the lowest path's saddles were relaxed in ωB97X-D3(BJ), in def2-TZVP with def2-SVP on C and H. So were that path's intermediates, and the reactants' complex and the deepest one where the potential binds them by over 34 kJ/mol, in one whole spin. That functional also gave the harmonic vibrations (by finite differences), the dipoles, the Mayer bond orders and the Hirshfeld charges, whose free atoms are spherical, spin-restricted Hartree–Fock ones. A structure that is marked as repeated is ωB97X-V's instead, as are its vibrations.", "energies": "Single points on those structures in def2-TZVPD, with no counterpoise correction. ωB97M-V is the main method, and each molecule has the spin that is lowest in it. Open shells are unrestricted, and so is a singlet saddle, pair's complex or molecule with a partly filled d shell, where ωB97X-D3(BJ) finds that lower. Those states were tested for stability only in that functional, from which the others start. The d⁰ molecules of Cr, Ru and Os were tested too, unless a doubt says otherwise, but are taken as open shells only where all four functionals prefer that by 8 kJ/mol or more, since exact exchange favours it. Other singlet molecules are restricted and untested. r²SCAN has no exact exchange, and usually puts barriers too low. Spin–orbit coupling is left out, but for the levels of free O, OH and halogen atoms, which are from separate first-order PBE0 runs in our DFT code.", "thermal_terms": "Ideal gases at 1 bar, of rigid rotors with unscaled harmonic vibrations, each in one conformer. The entropy of modes under about 100 cm⁻¹ is damped by Grimme's formula. All the methods share these terms.", "rates": "Transition-state theory from the free reactants over each saddle, with Eckart's tunnelling. That is in series with their meeting, as hard spheres 5 Å across, and with the products' parting, by detailed balance with such a meeting (or for a single product, with its falling apart at kT/h). They're forward rates, in the limit of high pressure, with any complex in a steady state. An error of 10 kJ/mol changes one eightfold at 300 °C. The shared entropies' error can be tenfold too, and isn't in the spread."}, "known_errors": ["Against measurements on small molecules, ωB97M-V missed three of our five marks. Its reaction enthalpies are off by 7 kJ/mol on average (8%) in 27 cases with no transition metal, which passed, and by 20 (24%) in 14 with one, which missed. Its 16 rates of abstraction are off threefold on average, which passed. Its 12 other rates are off twentyfold, and their changes between like cases by 106%, which missed. The worst are its only two of transition metals: Ti(NMe2)4 with NH3 is ten million times too slow, for no known reason, and Fe(CO)4 with H2, which changes spin, 20,000 times too fast. Its 20 activation energies are off by 7 kJ/mol (42%), which missed. In that order CCSD(T), which lacks that Ti case, is off by 6%, 16%, elevenfold, eightfold and 21%. Four more cases have no calculated rate. Nearly all the rates are of silanes and germanes, and none is of Mo, W, Ru, Rh or Ir, nor of an exchange between centres, a silylation, an addition to an oxo or a transfer of O.", "In 47 random cases with a rate, most of them small, a separate search from other random starts gave one over ten times higher in 1 (2%), by 300,000 times, and over ten times lower in 2.", "DFT refines only the potential's lowest saddle for a stage, unless that fails. "], "molecules": {"Ru(C6H6)": {"repeated": "So it was repeated in ωB97X-V, which gave any structure and vibrations here. ", "spin": "triplet", "other_spins_over_it_kJ_mol": {"singlet, as one determinant that mixes spins (⟨S²⟩ is 1.01 in ωB97M-V), so the pure spin's gap can be twice this": {"ωB97M-V": 33.9, "PW6B95-D3(BJ)": 31.0, "PBE0-D3(BJ)": 33.7, "r²SCAN-D4": 37.4}}, "charges_e": ["Ru +0.20"], "dipole_D": 0.64, "symmetry_number": 6}, "SiHCl3": {"spin": "singlet", "reacting_bonds": ["Si–H 1.47 Å, order 0.94"], "charges_e": ["Si +0.35"], "dipole_D": 0.83, "symmetry_number": 3}, "RuH(SiCl3)(C6H6)": {"spin": "singlet", "reacting_bonds": ["Ru–Si 2.21 Å, order 1.00", "Ru–H 1.60 Å, order 0.78"], "charges_e": ["Ru +0.17"], "dipole_D": 5.35, "symmetry_number": 1}}, "the_parted_bond_in_the_product": "Si–H 2.26 Å, order 0.15", "reaction_enthalpy_at_298_K_kJ_mol": {"ωB97M-V": -243.8, "PW6B95-D3(BJ)": -245.5, "PBE0-D3(BJ)": -250.8, "r²SCAN-D4": -272.2, "range": "28.4 kJ/mol, 11% of their mean size", "signs": "agree"}, "of_which_zero_point_kJ_mol": 6.9, "reaction_entropy_at_298_K_J_mol_K": -169.5, "ωB97M-V_reaction_free_energy_at_1_bar_kJ_mol": {"100 °C": -179.6, "200 °C": -161.5, "300 °C": -143.5, "400 °C": -125.5}, "paths": [{"whole_spin": "singlet", "tries": 80, "path": "The lowest found. A lower one may exist.", "stages": [{"no_barrier": "On the potential the free reactants can fall together into the product with no barrier. ωB97X-D3(BJ) single points at 20 places on that approach, from +44 to -271 kJ/mol over those molecules in their lowest spins, show none over 4 kJ/mol, though one between two of them wouldn't show, and that functional and basis tend to bind more than ωB97M-V does."}]}, {"whole_spin": "triplet", "tries": 80, "path": "The lowest found. A lower one may exist.", "stages": [{"no_barrier": "On the potential the free reactants can fall together into the product with no barrier. ωB97X-D3(BJ) single points at 22 places on that approach, from -24 to -169 kJ/mol over those molecules in their lowest spins, show none over 4 kJ/mol, though one between two of them wouldn't show, and that functional and basis tend to bind more than ωB97M-V does."}]}], "rates": {"whole_spin": "singlet", "no_saddle": "The methods enter only by the reaction's free energy, so their agreement says nothing of the rate's error.", "°C": [100, 200, 300, 400], "log10_rate_constant_cm3_per_molecule_and_s": {"hard spheres": [-9.6, -9.5, -9.5, -9.5]}, "ωB97M-V_log10_chance_per_collision": [0.0, 0.0, 0.0, 0.0], "ωB97M-V_limited_at_300_°C_by": "the reactants' meeting, so this is only a ceiling, and the need to line up can make the real rate far lower"}, "doubts": ["A single product has to lose its energy in collisions, so at a reactor's low pressure the rate can be far lower, or the product may fall apart in another way.", "Some of these results are doubtful; see the notes after them."], "notes_on_the_results": {"doubts": ["The rate is the singlet path's, which the reactants in their lowest spins can reach only by a change of spin. That crossing wasn't calculated, and can make it far slower.", "In the product an atom bridges the metal and a Si (Si–Cl 2.17 Å, order 0.80), which its formula doesn't show."]}, "run_times": ["search over shapes, conformers and spins, with the learned potential OrbMol-v2, 3 runs (5 to 18 atoms): 15 to 102 s each on 4 vCPUs (AMD EPYC, Intel Xeon).", "ωB97X-D3(BJ) relaxations and vibrations, and single points in four functionals, in PySCF, 2 runs (5 to 13 atoms): 83 to 1,203 s each on 8 vCPUs (AMD EPYC, Intel Xeon).", "ωB97X-D3(BJ) relaxations and vibrations, and single points in four functionals, in PySCF (18 atoms): 2,263 s on 16 vCPUs (AMD EPYC).", "search for a reaction's path, with the learned potential OrbMol-v2, 2 runs (18 atoms): 417 to 450 s each on 16 vCPUs (AMD EPYC).", "ωB97X-D3(BJ) single points along a path, in PySCF, 2 runs (18 atoms): 1,662 to 2,891 s each on 16 vCPUs (AMD EPYC, Intel Xeon).", "ωB97X-D3(BJ) relaxation of a complex, its vibrations, and single points in four functionals, in PySCF (18 atoms): 2,368 s on 16 vCPUs (AMD EPYC).", "ωB97X-V relaxation of a complex, its vibrations, and single points in four functionals, in PySCF (18 atoms): 3,467 s on 32 vCPUs (Intel Xeon).", "ωB97X-V relaxations and vibrations, and single points in four functionals, in PySCF (13 atoms): 893 s on 16 vCPUs (AMD EPYC)."]}